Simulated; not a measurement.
{"formula": "Bi7Ru3O18", "space_group": "Cm", "property": "effective masses", "method": {"name": "r²SCAN without spin–orbit coupling or phonons, as the bare bands' conductivity masses, averaged over each edge's carriers at 300 K", "program": "The DFT code and BoltzTraP2 26.3.1", "known_error": "We have no test on magnets, whose masses depend strongly on the functional."}, "notes": ["A carrier's mass is the harmonic mean over directions.", "The distance to the next band is the least at one k-point, among the states within 0.1 eV of the edge.", "Spin–orbit coupling on its heavy atoms can change the masses markedly.", "The moments are held in their order, which a real crystal may have lost at 300 K. Another order, even of nearly the same energy, can halve or double a heavy mass.", "Values are capped at 50 mₑ. A heavier mass is only rough, and the interpolation's noise can make it far too light.", "Coordinates of k are in the reciprocal axes of the conventional cell.", "The remaining notes are on the crystal's structure and ground state.", "The magnetic orders were compared without spin–orbit coupling, which is strong on Ru, and can change which is lowest.", "r²SCAN can choose the wrong magnetic order, or give one to a crystal that really has none."], "caution": "Some of these results are doubtful; see the notes after them.", "structure": {"cell": {"a": 31.946, "b": 7.48, "c": 6.544, "beta": 95.2}, "sites": [["Bi", "2a", 0, 0, 0], ["Bi", "2a", 0.0891, 0, 0.6697], ["Bi", "2a", 0.1921, 0, 0.381], ["Bi", "2a", 0.2932, 0, 0.0451], ["Bi", "2a", 0.391, 0, 0.3603], ["Bi", "2a", 0.4784, 0, 0.9905], ["Bi", "2a", 0.5875, 0, 0.7567], ["Bi", "2a", 0.6753, 0, 0.3707], ["Bi", "2a", 0.7875, 0, 0.1315], ["Bi", "2a", 0.8959, 0, 0.264], ["Bi", "4b", 0.1996, 0.2497, 0.8543], ["Bi", "4b", 0.4925, 0.2448, 0.4945], ["Ru", "4b", 0.0842, 0.2508, 0.22], ["Ru", "4b", 0.2844, 0.2494, 0.582], ["Ru", "4b", 0.396, 0.2548, 0.7905], ["O", "2a", 0.0214, 0, 0.6609], ["O", "2a", 0.0702, 0, 0.281], ["O", "2a", 0.1721, 0, 0.6875], ["O", "2a", 0.2274, 0, 0.0305], ["O", "2a", 0.2684, 0, 0.6261], ["O", "2a", 0.4114, 0, 0.7271], ["O", "2a", 0.4557, 0, 0.3364], ["O", "2a", 0.5147, 0, 0.7128], ["O", "2a", 0.5965, 0, 0.1821], ["O", "2a", 0.6571, 0, 0.6886], ["O", "2a", 0.7229, 0, 0.1174], ["O", "2a", 0.7927, 0, 0.5278], ["O", "2a", 0.8859, 0, 0.8356], ["O", "2a", 0.961, 0, 0.267], ["O", "4b", 0.0222, 0.2892, 0.1695], ["O", "4b", 0.0729, 0.2876, 0.5144], ["O", "4b", 0.0875, 0.2085, 0.9364], ["O", "4b", 0.1438, 0.2122, 0.2936], ["O", "4b", 0.2215, 0.2857, 0.536], ["O", "4b", 0.2707, 0.2859, 0.8743], ["O", "4b", 0.2906, 0.211, 0.295], ["O", "4b", 0.3397, 0.2063, 0.6845], ["O", "4b", 0.3898, 0.2065, 0.0686], ["O", "4b", 0.409, 0.2863, 0.494], ["O", "4b", 0.4566, 0.2888, 0.8476]], "relaxed_in": "r²SCAN", "starting_structure": "a guess, made by putting other elements into another crystal's structure, and relaxing or resizing it with learned potentials"}, "values": {"electron_mass_mₑ": 1.8, "electron_masses_by_direction_mₑ": {"along b": 0.76, "along c": 2.7, "normal to the bc plane": "over 50"}, "electron_density_of_states_mass_mₑ": 2.3, "effective_density_of_conduction_states_at_300_K_per_cm3": 9e+19, "conduction_bottom_at": "Γ", "distance_to_the_next_conduction_band_of_its_spin_eV": 0.2, "hole_mass_mₑ": 1.1, "hole_masses_by_direction_mₑ": {"along b": 0.65, "along c": 0.94, "normal to the bc plane": 17}, "hole_density_of_states_mass_mₑ": 1.3, "effective_density_of_valence_states_at_300_K_per_cm3": 3.7e+19, "valence_top_at": "zone-boundary point k = (0.5, 0.5, −0.5)", "distance_to_the_next_valence_band_of_its_spin_eV": 0.15}, "ground_state": {"method": "r²SCAN", "program": "dft", "energy_above_hull_meV_per_atom": 0, "magnetic_order": "antiferromagnetic"}, "notes_on_the_results": {"notes": ["Electrons, whose edge lies at Γ: 0.76 mₑ along b, 2.68 along c and 130 normal to the bc plane, with a harmonic mean of 1.76. Their density-of-states mass, with all bands and valleys, is 2.34 mₑ. At the edge's own wavevector, the next band of its spin lies 0.22 eV higher. Among the states within 0.1 eV of the edge, that vertical distance falls to about 0.20 eV.", "The gap of these bands, 0.38 eV, is well under HSE06's, 1.26, but HSE06 can overstate the gaps of such compounds, so either may be the nearer.", "The real crystal may be a metal, without these band edges.", "The remaining notes are on the crystal's structure and ground state.", "The ground state's band edges weren't searched for again with spin–orbit coupling, so its gap with that may be too wide.", "Without a U, the gap in r²SCAN of a compound with moments on an open d shell can be several times too narrow."]}, "run_times": {"this_property": ["r²SCAN single point with band energies, 9 runs (56 atoms, 60 k-points, spin-polarised): from 3.5 min (bands at 38 k-points) to 10 min (bands at 160 k-points) on 16 vCPUs (AMD EPYC), summing to 69 min.", "BoltzTraP2, band interpolation and Boltzmann transport (56 atoms, 18 bands, 551 irreducible k-points): 7 s on 4 vCPUs (AMD EPYC).", "Together these used 18 vCPU-hours."]}}